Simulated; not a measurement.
{"formula": "TaPt2Se3", "space_group": "P2_1/m", "property": "plasma frequency and Fermi velocity", "method": {"name": "r²SCAN+rVV10", "program": "The DFT code and BoltzTraP2 26.3.1", "known_error": "In our tests on 28 metals, its plasma frequencies missed the measured ones by 13% in the median and were mostly too high, most of all in the magnets Fe and FeSn, at 1.7 and 2.6 times the measured."}, "notes": ["BoltzTraP2 interpolated the bands from 608 irreducible k-points. The sums over the Fermi surface are at 300 K, without spin–orbit coupling. The plasma frequency is Drude's, unscreened. All electrons are taken to have one mean free path λ, which isn't calculated. Correlations that make electrons heavier are left out."], "caution": "The crystal's structure or ground state is in some doubt; see the notes after the results.", "values": {"plasma_frequency_eV": 2.42, "rms_fermi_velocity_1e5_m_per_s": 3.7, "resistivity_times_mean_free_path_1e-16_ohm_m2": 32.7, "lowest_plasma_frequency_eV": 1.07, "highest_plasma_frequency_eV": 3.42, "resistivity_times_mean_free_path_along_best_axis_1e-16_ohm_m2": 17.4, "resistivity_times_mean_free_path_along_worst_axis_1e-16_ohm_m2": 142}, "structure": {"cell": {"a": 7.317, "b": 3.587, "c": 10.659, "beta": 112.94}, "sites": [["Pt", "2e", 0.0655, 0.25, 0.4332], ["Pt", "2e", 0.4982, 0.25, 0.0924], ["Ta", "2e", 0.2674, 0.25, 0.7031], ["Se", "2e", 0.6416, 0.25, 0.8135], ["Se", "2e", 0.6714, 0.25, 0.4747], ["Se", "2e", 0.879, 0.25, 0.1752]], "relaxed_in": "r²SCAN+rVV10", "starting_structure": "a guess, made by putting other elements into a structure that a learned potential had relaxed, and scaling its cell"}, "ground_state": {"method": "r²SCAN+rVV10", "program": "dft", "energy_above_hull_meV_per_atom": 236, "magnetic_order": "none"}, "notes_on_the_results": {"notes": ["The plasma frequency is 3.42 eV along b, 2.18 at 6° from [101] and 1.07 at 17° from [10−1], with a root mean square of 2.42. On their own k-mesh, these sums have 0.35 states per eV and atom at the Fermi level.", "The resistivity times λ is 17.4 × 10⁻¹⁶ Ω m² along b, 36.4 at 4° from [101] and 142 at 19° from [10−1], with a harmonic mean of 32.7.", "The remaining notes are on the crystal's structure and ground state.", "The crystal's relaxation moved far from the starting structure."]}, "run_times": {"this_property": ["r²SCAN+rVV10 single point with band energies, 5 runs (12 atoms, 168 k-points): from 11 s (bands at 231 k-points) to 85 s (bands at 608 k-points) on 16 vCPUs, summing to 3.4 min.", "BoltzTraP2, band interpolation and Boltzmann transport, 3 runs (12 atoms, 4 bands): from 2 s (95 irreducible k-points) to 3 s (608 irreducible k-points) on 4 vCPUs, summing to 8 s.", "Together these used 55 vCPU-minutes."]}}